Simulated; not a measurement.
{"series": "Paramagnetic interstitials in wurtzite ZnO, at the charge +1", "what_changes": "what is there (a small v is a vacancy)", "about": "These values are gathered from the members' own records, and the series may have further members that aren't given here. A pair of members is compared in the methods that have both. The methods disagree on it if two put it in opposite orders, each by more than any stated margin, and it's otherwise too close to tell if one is within that margin. Signs are counted likewise. A percentage is null where the mean size is within the margin. Agreement between methods doesn't show that they're right.", "quantities": [{"quantity": "the principal hyperfine coupling of ¹⁷O, for the shell and along the axis where it's largest in HSE06, in MHz", "methods_and_checks": ["These are calculated by DFT in VASP, in HSE06, a dielectric-dependent PBE0, r²SCAN and PBEsol, all at HSE06's static structure, with no spin–orbit coupling. Even in the hybrids, a small isotropic part can be off by tens of per cent or more for that reason, as each record's tests on radicals show. Each cell has one k-point. For the same spin density a coupling goes as 1/S. Against measured couplings, HSE06's median error in size was 7% for nuclei other than transition-metal guests' own, which passed our check, and 39% for those, which missed it: d³ and d⁵ ions were too small, and the d⁷ and d⁸ ions of Co, Ni and Cu too large."], "members": [{"member": "N_i, S = 1", "HSE06": -68.1, "DD-PBE0": -66.0, "PBEsol": -44.7}, {"member": "O_i, S = 1/2", "HSE06": -198.0, "DD-PBE0": -194.0, "r²SCAN": -200.0, "PBEsol": -142.0}]}, {"quantity": "the principal hyperfine coupling of ⁶⁷Zn, for the shell and along the axis where it's largest in HSE06, in MHz", "methods_and_checks": ["These are calculated by DFT in VASP, in HSE06, a dielectric-dependent PBE0, r²SCAN and PBEsol, all at HSE06's static structure, with no spin–orbit coupling. Even in the hybrids, a small isotropic part can be off by tens of per cent or more for that reason, as each record's tests on radicals show. Each cell has one k-point. For the same spin density a coupling goes as 1/S. Against measured couplings, HSE06's median error in size was 7% for nuclei other than transition-metal guests' own, which passed our check, and 39% for those, which missed it: d³ and d⁵ ions were too small, and the d⁷ and d⁸ ions of Co, Ni and Cu too large."], "members": [{"member": "N_i, S = 1", "HSE06": 9.36, "DD-PBE0": 9.58, "r²SCAN": 8.84, "PBEsol": 14.3}, {"member": "O_i, S = 1/2", "HSE06": -14.1, "DD-PBE0": -14.2, "r²SCAN": -16.5, "PBEsol": -11.9}], "agreement": {"margin": 1.0, "all methods": {"on_each_member's_sign": {"agree": 2, "disagree": 0}, "on_each_pair's_order": {"agree": 1, "disagree": 0}}, "DD-PBE0 against HSE06": {"on_each_member's_sign": {"agree": 2, "disagree": 0}, "on_each_pair's_order": {"agree": 1, "disagree": 0}, "mean_difference": 0.06, "mean_absolute_difference_as_percent_of_the_mean_size": 1.4, "mean_absolute_difference_in_changes_between_members_as_percent_of_their_mean_size": 1.4}, "r²SCAN against HSE06": {"on_each_member's_sign": {"agree": 2, "disagree": 0}, "on_each_pair's_order": {"agree": 1, "disagree": 0}, "mean_difference": -1.46, "mean_absolute_difference_as_percent_of_the_mean_size": 12.4, "mean_absolute_difference_in_changes_between_members_as_percent_of_their_mean_size": 8.0}, "PBEsol against HSE06": {"on_each_member's_sign": {"agree": 2, "disagree": 0}, "on_each_pair's_order": {"agree": 1, "disagree": 0}, "mean_difference": 3.57, "mean_absolute_difference_as_percent_of_the_mean_size": 30.4, "mean_absolute_difference_in_changes_between_members_as_percent_of_their_mean_size": 11.7}}}]}